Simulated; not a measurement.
{"material": "amorphous Ta₄₄Si₂₄Al₁₉Sc₁₃ oxide", "family": "silicate, aluminate and oxynitride glasses", "design": {"Al": 19, "Mg": 0, "Sr": 0, "La": 0, "Y": 0, "Sc": 13, "Ta": 44, "Ti": 0, "nitrogen": 0}, "nominal_atomic_percent": {"Ta": 14.38, "Si": 7.84, "Al": 6.21, "Sc": 4.25, "O": 67.32}, "method": "One small cell of this glass, which a learned potential quenched from the melt. r²SCAN in the DFT code relaxed the atoms without spin, in a cell whose volume the potential had set, and HSE06 was run on the result. A gap lies between a cell's highest filled and lowest empty levels at Γ, so tail and defect states count. The formation energy is from the elements' crystals and O₂ and N₂ molecules, with no correction. The quench is many orders of magnitude faster than any real melt's, and the glass has no hydrogen or pores, so a deposited film may be denser or lighter. This composition may crystallise or unmix when it is really melted.", "check_against_measurements": "None of these values has been checked against measurements.", "atoms_in_the_cell": {"Al": 5, "O": 54, "Sc": 3, "Si": 6, "Ta": 12}, "shows_crystalline_order": false, "formation_energy_ev_per_atom": -3.039, "r2scan_gap_ev": 3.82, "hse06_gap_ev": 4.97, "relaxation": {"converged": true, "steps": 21, "energy_change_ev": -0.344, "largest_force_left_ev_per_angstrom": 0.015}, "structure_from_the_learned_potential": {"cubic_cell_side_angstrom": 10.448, "positions_angstrom": {"Al": [[4.351, 8.725, 5.106], [8.687, 9.148, 8.384], [4.751, 2.789, 8.189], [3.594, 0.059, 7.803], [8.649, 4.335, 10.166]], "O": [[10.133, 8.093, 8.462], [6.94, 1.688, 6.244], [6.409, 2.408, 8.734], [6.999, 6.045, 4.838], [4.898, 6.555, 7.197], [5.093, 3.724, 6.646], [9.38, 3.5, 1.055], [9.595, 0.308, 8.338], [9.574, 2.39, 6.435], [0.964, 2.068, 8.725], [4.335, 1.37, 6.86], [10.028, 5.314, 4.358], [0.878, 10.247, 10.286], [4.291, 4.198, 9.206], [8.917, 7.78, 4.221], [7.439, 9.702, 2.986], [4.342, 5.285, 1.657], [3.871, 1.464, 9.28], [5.837, 1.232, 3.716], [1.582, 7.263, 4.766], [0.969, 4.702, 9.131], [7.237, 10.35, 8.687], [2.144, 6.634, 7.323], [8.222, 6.722, 1.805], [2.229, 7.52, 9.649], [8.911, 3.32, 8.675], [9.674, 2.465, 3.63], [1.18, 9.973, 2.549], [6.96, 4.767, 10.392], [1.5, 3.876, 6.299], [10.256, 5.64, 7.065], [8.907, 0.325, 5.009], [2.667, 1.767, 1.984], [7.877, 4.225, 3.036], [9.369, 5.983, 9.951], [0.956, 1.109, 4.946], [1.874, 10.285, 7.876], [2.401, 7.465, 2.224], [7.753, 1.723, 1.991], [4.149, 7.101, 4.376], [6.026, 9.058, 5.172], [5.062, 7.061, 9.793], [10.412, 7.901, 0.857], [4.49, 9.351, 8.882], [5.805, 0.188, 1.129], [5.242, 3.882, 4.19], [3.437, 2.145, 4.368], [4.899, 2.719, 1.289], [3.343, 9.794, 0.883], [2.497, 5.14, 3.875], [8.029, 8.3, 10.015], [3.416, 9.843, 4.151], [8.183, 8.767, 6.749], [3.681, 8.92, 6.717]], "Sc": [[6.115, 9.166, 10.02], [3.824, 3.66, 2.797], [5.244, 5.481, 5.512]], "Si": [[2.699, 6.775, 3.645], [8.697, 2.973, 2.405], [8.969, 7.267, 0.47], [9.854, 1.615, 5.0], [0.738, 0.439, 8.812], [6.725, 0.596, 2.505]], "Ta": [[3.767, 7.59, 8.186], [5.173, 5.241, 0.001], [4.048, 1.175, 0.692], [2.261, 0.714, 3.649], [5.225, 2.248, 5.282], [1.011, 5.584, 5.532], [0.296, 3.528, 7.793], [8.366, 6.005, 3.623], [7.824, 1.617, 7.896], [1.622, 8.895, 1.072], [7.877, 9.179, 4.946], [0.736, 6.615, 8.69]]}}, "structure_relaxed_by_dft": {"cubic_cell_side_angstrom": 10.448, "positions_angstrom": {"Al": [[4.373, 8.692, 5.113], [8.767, 9.217, 8.323], [4.773, 2.717, 8.094], [3.7, 10.399, 7.817], [8.539, 4.303, 10.179]], "O": [[10.154, 8.115, 8.356], [6.939, 1.728, 6.173], [6.471, 2.481, 8.631], [6.953, 6.097, 4.787], [4.746, 6.435, 7.057], [5.076, 3.682, 6.539], [9.401, 3.541, 1.041], [9.688, 0.337, 8.278], [9.584, 2.44, 6.437], [1.037, 2.078, 8.77], [4.386, 1.316, 6.883], [9.992, 5.409, 4.564], [0.873, 10.2, 10.286], [4.164, 4.024, 9.126], [8.934, 7.844, 4.223], [7.463, 9.721, 2.908], [4.079, 5.249, 1.617], [3.991, 1.34, 9.325], [5.792, 1.215, 3.653], [1.615, 7.26, 4.87], [0.965, 4.723, 9.278], [7.32, 0.008, 8.66], [2.059, 6.612, 7.499], [8.301, 6.767, 1.826], [2.255, 7.638, 9.723], [8.922, 3.328, 8.684], [9.811, 2.524, 3.608], [1.161, 9.95, 2.515], [6.854, 4.666, 0.058], [1.496, 3.955, 6.405], [10.214, 5.633, 7.26], [8.873, 0.421, 4.909], [2.715, 1.726, 2.043], [7.995, 4.271, 3.085], [9.179, 5.96, 9.854], [0.938, 1.046, 4.983], [1.975, 10.292, 7.936], [2.306, 7.471, 2.289], [7.795, 1.793, 2.046], [4.151, 7.104, 4.321], [6.035, 9.074, 5.091], [4.872, 6.712, 9.705], [0.078, 7.638, 0.527], [4.635, 9.21, 8.911], [5.856, 0.311, 1.09], [5.205, 3.841, 4.072], [3.367, 2.122, 4.439], [4.795, 2.881, 1.121], [3.359, 9.797, 0.918], [2.505, 5.133, 3.944], [8.068, 8.369, 10.02], [3.389, 9.829, 4.193], [8.188, 8.906, 6.712], [3.743, 8.86, 6.749]], "Sc": [[6.278, 9.403, 9.966], [3.651, 3.689, 2.799], [5.19, 5.444, 5.375]], "Si": [[2.659, 6.757, 3.692], [8.78, 3.02, 2.424], [8.936, 7.234, 0.426], [9.874, 1.667, 5.001], [0.8, 0.442, 8.819], [6.782, 0.638, 2.504]], "Ta": [[3.78, 7.461, 8.205], [5.017, 4.957, 0.029], [4.103, 1.201, 0.724], [2.208, 0.649, 3.663], [5.14, 2.235, 5.201], [0.965, 5.695, 5.776], [0.34, 3.595, 7.936], [8.402, 6.05, 3.675], [7.88, 1.716, 7.765], [1.711, 8.877, 1.028], [7.888, 9.232, 4.897], [0.666, 6.705, 8.978]]}}, "run_times": ["a learned potential's quench at 7 K/ps in LAMMPS, 4 melts to a run, 4 runs (398 to 401 atoms): 2,949 to 3,290 s each on 4 vCPUs (AMD EPYC, Intel Xeon).", "a learned potential's quench of 6 small cells in LAMMPS (80 atoms): 197 s on 4 vCPUs (AMD EPYC).", "r²SCAN relaxation, 6 runs (79 to 82 atoms): 25 to 195 s each on 16 vCPUs (AMD EPYC, Intel Xeon).", "r²SCAN single point, 6 runs (79 to 82 atoms): 9 to 17 s each on 16 vCPUs (AMD EPYC, Intel Xeon).", "HSE06 single point, 6 runs (79 to 82 atoms): 15 to 38 s each on 16 vCPUs (AMD EPYC, Intel Xeon)."]}